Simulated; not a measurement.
{"formula": "SrAu2Te2", "space_group": "I4_1/amd", "property": "orbital make-up of the electronic states", "method": {"name": "r²SCAN+rVV10, with Löwdin's projections of the states", "program": "our DFT code", "known_error": "In our tests on 61 crystals, our DFT code and VASP agreed within 0.05 eV on a centre and 1 point on a share nine times in ten, but another choice of orbitals often changes a share by 10 to 60% of itself, and typically moves a centre by 0.1 eV, or by 0.3 for an early metal's d and 0.7 for a metal's p."}, "notes": ["Our DFT code projects the states on free atoms' orbitals, made orthogonal by Löwdin's method, and our own script averages over energy, so counts and shares are approximate.", "A shell's centre is the mean energy of the middle 80% of its filled states, over all its element's atoms, and its marks are the means around their 10% and 90% points. Its count includes its share of the bonds, so a formally empty shell has one too.", "Energies are from the valence-band top, and states are counted down to −12 eV, or −17 for Te 5s and Te 5p. A shell may have gaps between its marks, so its centre is a mean and needn't be a level. Weight in a distant band can pull a mark far out, and the centre too.", "The shares of the highest filled and the lowest empty state are means over any states that are degenerate with them. Those within 0.3 eV can differ, since a flatter band nearby can outweigh that state.", "The rest of the states lies in shells that aren't named, such as most elements' outer s, or in no orbital, as between the atoms. Most metals' empty p shells aren't projected on, so their neighbours' counts and shares take in part of that weight.", "The empty d shell of Sr is projected on for the shares, and not for the counts.", "The d shell of Sr is wide enough to take in part of the neighbours' states, so its weight in the filled states can be too high.", "These states are calculated without spin–orbit coupling, which would split Au 5d and Te 5p.", "The remaining notes are on the crystal's structure and ground state.", "The gap in r²SCAN+rVV10 is typically 20 to 30% too narrow, by our tests.", "With spin–orbit coupling a gap in r²SCAN+rVV10 is usually too narrow, so it needn't be nearer the real one than the gap without."], "values": {"filled_shells": {"Au 5d": {"electrons_per_atom": 9.8, "centre_eV": -2.93, "lower_mark_eV": -4.4, "upper_mark_eV": -1.6}, "Te 5s": {"electrons_per_atom": 1.8, "centre_eV": -10.96, "lower_mark_eV": -11.4, "upper_mark_eV": -7.9}, "Te 5p": {"electrons_per_atom": 4.9, "centre_eV": -2.23, "lower_mark_eV": -4.8, "upper_mark_eV": -0.6}}, "shares_within_0.3_eV_of_the_valence_band_top_percent": {"Te 5p": 64, "Au 5d": 25, "Sr 4d": 4, "the rest": 8}, "shares_within_0.3_eV_of_the_conduction_band_bottom_percent": {"Sr 4d": 58, "Te 5p": 9, "Au 5d": 2, "the rest": 31}, "shares_of_the_highest_filled_state_percent": {"Te 5p": 79, "Au 5d": 20, "the rest": 1}, "shares_of_the_lowest_empty_state_percent": {"Sr 4d": 60, "Te 5p": 7, "Au 5d": 2, "the rest": 31}}, "structure": {"origin_choice": 2, "cell": {"a": 6.636, "c": 14.209}, "sites": [["Sr", "4a", 0, 0.75, 0.125], ["Au", "8d", 0, 0, 0.5], ["Te", "8e", 0, 0.25, 0.1102]], "relaxed_in": "r²SCAN+rVV10", "starting_structure": "a guess, made by putting other elements into a structure that a learned potential had relaxed, and scaling its cell"}, "ground_state": {"method": "r²SCAN+rVV10", "program": "our DFT code", "energy_above_hull_meV_per_atom": 125, "magnetic_order": "none"}, "run_times": {"this_property": ["Our DFT code, r²SCAN+rVV10 single point with density of states, 2 runs (10 atoms, 4×4×4 k-mesh, 9×9×9 k-mesh for the density of states): 19 to 21 s each on 16 vCPUs (AMD EPYC).", "Of these, the runs added for the analysis of the shells (methods run: r²SCAN+rVV10) used 5.6 vCPU-minutes.", "Of these, the runs added for the analysis of the band edges (methods run: r²SCAN+rVV10) used 5.1 vCPU-minutes.", "A calculation may also rest on runs that weren't added for it."]}}